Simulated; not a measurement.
{"formula": "Ca5Pd6Sn6", "space_group": "Im-3m", "property": "orbital make-up of the electronic states", "method": {"name": "r²SCAN, with Löwdin's projections of the states", "program": "our DFT code", "known_error": "In our tests on 61 crystals, our DFT code and VASP agreed within 0.05 eV on a centre and 1 point on a share nine times in ten, but another choice of orbitals often changes a share by 10 to 60% of itself, and typically moves a centre by 0.1 eV, or by 0.3 for an early metal's d and 0.7 for a metal's p."}, "notes": ["Our DFT code projects the states on free atoms' orbitals, made orthogonal by Löwdin's method, and our own script averages over energy, so counts and shares are approximate.", "A shell's centre is the mean energy of the middle 80% of its filled states, over all its element's atoms, and its marks are the means around their 10% and 90% points. Its count includes its share of the bonds, so a formally empty shell has one too.", "Energies are from the Fermi level, and states are counted down to −12 eV, or −17 for Sn 5s and Sn 5p. A shell may have gaps between its marks, so its centre is a mean and needn't be a level. Weight in a distant band can pull a mark far out, and the centre too.", "Densities of states are of both spins, and are converged to about 5%, except beside narrow peaks and in dips. Those at the Fermi level are averaged over about 0.1 eV, so beside a steep edge they take in its tail.", "The rest of the states lies in shells that aren't named, such as most elements' outer s, or in no orbital, as between the atoms. Most metals' empty p shells aren't projected on, so their neighbours' counts and shares take in part of that weight.", "The empty d shell of Ca is projected on for the shares, and not for the counts.", "The d shell of Ca is wide enough to take in part of the neighbours' states, so its weight at the Fermi level can be too high.", "These states are calculated without spin–orbit coupling, which would split Sn 5p."], "structure": {"cell": {"a": 9.199}, "sites": [["Ca", "2a", 0, 0, 0], ["Ca", "8c", 0.25, 0.25, 0.25], ["Pd", "12d", 0.25, 0, 0.5], ["Sn", "12e", 0.3403, 0, 0]], "relaxed_in": "r²SCAN", "starting_structure": "a guess, made by putting other elements into another crystal's structure, and relaxing or resizing it with learned potentials"}, "values": {"filled_shells": {"Pd 4d": {"electrons_per_atom": 9.4, "centre_eV": -3.05, "lower_mark_eV": -4.3, "upper_mark_eV": -1.9}, "Sn 5s": {"electrons_per_atom": 1.5, "centre_eV": -7.44, "lower_mark_eV": -9.4, "upper_mark_eV": -2.7}, "Sn 5p": {"electrons_per_atom": 3.3, "centre_eV": -2.51, "lower_mark_eV": -5.0, "upper_mark_eV": -0.6}}, "states_at_the_fermi_level_per_eV_per_atom": 0.33, "mean_states_per_eV_per_atom_in_ranges_from_the_fermi_level": {"−1.5 to 0 eV": 0.52, "−0.3 to 0 eV": 0.35, "0 to 0.3 eV": 0.24, "0 to 1.5 eV": 0.38}, "shares_at_the_fermi_level_percent": {"Sn 5p": 42, "Ca 3d": 21, "Pd 4d": 19, "Sn 5s": 2, "the rest": 16}, "states_at_the_fermi_level_per_eV_per_atom_of_its_element": {"Ca 3d": 0.24, "Pd 4d": 0.18, "Sn 5s": 0.02, "Sn 5p": 0.39}}, "ground_state": {"method": "r²SCAN", "program": "our DFT code", "energy_above_hull_meV_per_atom": 22, "magnetic_order": "none"}, "notes_on_the_results": {"notes": ["Within 1.5 eV of the Fermi level the density of states, per eV and atom and averaged over about 0.1 eV, is highest (0.89) at −1.40 eV. It stays above half of that from −1.58 to −0.88 eV, which reaches beyond those 1.5 eV. Within 1.5 eV of the Fermi level it is lowest (0.17) at the upper end of that range."]}, "run_times": {"this_property": ["Our DFT code, r²SCAN single point with density of states, 2 runs (17 atoms, 6×6×6 k-mesh, 10×10×10 k-mesh for the density of states): 26 to 30 s each on 16 vCPUs (Intel Xeon).", "Of these, the runs added for the analysis of the shells (methods run: r²SCAN) used 8.0 vCPU-minutes.", "Of these, the runs added for the analysis of the Fermi level (methods run: r²SCAN) used 6.9 vCPU-minutes.", "A calculation may also rest on runs that weren't added for it."]}}